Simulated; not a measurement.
{"series": "Adsorption of CO2 on fluorinated crystalline oxides", "what_changes": "the oxide", "about": "These values are gathered from the members' own records, and the series may have further members that aren't given here. A pair of members is compared in the methods that have both. The methods disagree on it if two put it in opposite orders, each by more than any stated margin, and it's otherwise too close to tell if one is within that margin. Signs are counted likewise. A percentage is null where the mean size is within the margin. Agreement between methods doesn't show that they're right.", "quantities": [{"quantity": "adsorption energy, in eV", "methods_and_checks": ["Plane-wave PAW DFT, with one adsorbate in a periodic slab's cell. A learned potential proposed the poses, r²SCAN+rVV10 relaxed the best, and the other functionals took its lowest structure, which they relaxed again on metals and left as it was elsewhere, so another form may be lower in them. Each value is for the lowest structure found in which the adsorbate stays whole, counted from the clean slab and the free adsorbate, and is negative for binding. A member that reacted in every start, or in effect in its lowest structure, is missing. Reactions weren't searched for and no barrier was calculated, so a member with no remark on a lower product may be only metastable too. Members can also differ in their cell, as each one's coverage shows, and unlike surfaces in their slab's thickness and in how fully they're ended."], "members": [{"member": "fluorinated α-Al₂O₃(0001), with 15.3 bridging F per nm²", "note": "0.7 per nm²; no bond to the surface; its class is unchecked against measurements", "r²SCAN+rVV10": -0.18, "rev-vdW-DF2": -0.14, "RPBE-D3": -0.16, "HSE06-D3": -0.18, "ωB97M-V": -0.18}, {"member": "α-cristobalite SiO₂(101) with 4.9 F per nm²", "note": "0.6 per nm²; no bond to the surface; its class is unchecked against measurements", "r²SCAN+rVV10": -0.24, "rev-vdW-DF2": -0.18, "RPBE-D3": -0.19, "HSE06-D3": -0.21, "ωB97M-V": -0.23}, {"member": "fluorinated wurtzite ZnO(10-10), with 11.9 F per nm²", "note": "0.7 per nm²; no bond to the surface; counted from a metastable form of the clean slab; its class is unchecked against measurements", "r²SCAN+rVV10": -0.39, "rev-vdW-DF2": -0.21, "RPBE-D3": -0.19, "HSE06-D3": -0.27, "ωB97M-V": -0.36}, {"member": "fluorinated β-Ga₂O₃(010), with 2.9 terminal F and 8.7 bridging F per nm²", "note": "0.7 per nm²; O bonded to the surface's Ga at 2.13 Å; counted from a metastable form of the clean slab; its class is unchecked against measurements", "r²SCAN+rVV10": -0.67, "rev-vdW-DF2": -0.45, "RPBE-D3": -0.25, "HSE06-D3": -0.53, "ωB97M-V": -0.64}, {"member": "fluorinated bixbyite Y₂O₃(111), with 3.1 bridging F per nm²", "note": "0.5 per nm²; O bonded to the surface's Y at 2.41 Å; its class is unchecked against measurements", "r²SCAN+rVV10": -1.35, "rev-vdW-DF2": -1.04, "RPBE-D3": -0.55, "HSE06-D3": -1.37, "ωB97M-V": -1.34}, {"member": "fluorinated monoclinic ZrO₂(-111), with 18.0 F per nm²", "note": "0.8 per nm²; O bonded to the surface's Zr at 2.66 Å; counted from a metastable form of the clean slab; its class is unchecked against measurements", "r²SCAN+rVV10": -0.38, "rev-vdW-DF2": -0.23, "RPBE-D3": -0.05, "HSE06-D3": -0.32, "ωB97M-V": -0.4}, {"member": "fluorinated bixbyite In₂O₃(111), with 3.4 bridging F per nm²", "note": "0.6 per nm²; C bonded to the surface's O at 1.38 Å, with 1 In–F bond of the slab opened; its class is unchecked against measurements", "r²SCAN+rVV10": -0.54, "rev-vdW-DF2": -0.15, "RPBE-D3": 0.22, "HSE06-D3": -0.51, "ωB97M-V": -0.54}, {"member": "fluorinated rutile SnO₂(110), with 4.7 terminal F and 4.7 bridging F per nm²", "note": "0.8 per nm²; no bond to the surface; its class is unchecked against measurements", "r²SCAN+rVV10": -0.34, "rev-vdW-DF2": -0.22, "RPBE-D3": -0.2, "HSE06-D3": -0.29, "ωB97M-V": -0.33}, {"member": "fluorinated monoclinic HfO₂(-111), with 18.3 F per nm²", "note": "0.8 per nm²; O bonded to the surface's Hf at 2.63 Å; counted from a metastable form of the clean slab; its class is unchecked against measurements", "r²SCAN+rVV10": -0.37, "rev-vdW-DF2": -0.2, "RPBE-D3": -0.02, "HSE06-D3": -0.3, "ωB97M-V": -0.39}], "agreement": {"margin": 0.05, "all methods": {"on_each_member's_sign": {"agree": 6, "disagree": 1, "too_close_to_tell": 2}, "on_each_pair's_order": {"agree": 13, "disagree": 12, "too_close_to_tell": 11}}, "rev-vdW-DF2 against r²SCAN+rVV10": {"on_each_member's_sign": {"agree": 9, "disagree": 0}, "on_each_pair's_order": {"agree": 19, "disagree": 3, "too_close_to_tell": 14}, "mean_difference": 0.182, "mean_absolute_difference_as_percent_of_the_mean_size": 36.8, "mean_absolute_difference_in_changes_between_members_as_percent_of_their_mean_size": 37.2}, "RPBE-D3 against r²SCAN+rVV10": {"on_each_member's_sign": {"agree": 6, "disagree": 1, "too_close_to_tell": 2}, "on_each_pair's_order": {"agree": 14, "disagree": 10, "too_close_to_tell": 12}, "mean_difference": 0.341, "mean_absolute_difference_as_percent_of_the_mean_size": 68.8, "mean_absolute_difference_in_changes_between_members_as_percent_of_their_mean_size": 93.3}, "HSE06-D3 against r²SCAN+rVV10": {"on_each_member's_sign": {"agree": 9, "disagree": 0}, "on_each_pair's_order": {"agree": 28, "disagree": 0, "too_close_to_tell": 8}, "mean_difference": 0.0533, "mean_absolute_difference_as_percent_of_the_mean_size": 11.7, "mean_absolute_difference_in_changes_between_members_as_percent_of_their_mean_size": 17.4}, "ωB97M-V against r²SCAN+rVV10": {"on_each_member's_sign": {"agree": 9, "disagree": 0}, "on_each_pair's_order": {"agree": 29, "disagree": 0, "too_close_to_tell": 7}, "mean_difference": 0.00556, "mean_absolute_difference_as_percent_of_the_mean_size": 2.9, "mean_absolute_difference_in_changes_between_members_as_percent_of_their_mean_size": 5.9}}}]}